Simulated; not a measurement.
{"material": "Fm-3m MgO(100) on R3c BaB₂O₄(11-20)", "family": "junctions of semiconductors and insulators", "design": {"substrate": "BaB2O4", "film": "MgO", "fit": 1}, "method": "One abrupt interface between two stoichiometric slabs in vacuum, at 0 K, with the film strained to the substrate. Indices are on the axes of each space group's standard setting. Each crystal was relaxed beforehand in r²SCAN+rVV10 in VASP. The learned potential PET-MAD ranked its faces and endings, and with D3 chose the arrangement, and but for magnetic metals and some other magnets set the film's thinning and inner displacements and each slab's far face, which DFT holds as they are. r²SCAN+rVV10 in our DFT code (PAW, 480 eV, dipole correction) relaxed up to 6 Å on each side of the interface, and the same atoms of each slab alone, for up to three pairs of endings. The values are those of the pair with the highest work of separation less the cost of its two cuts, which is the potential's less what the bare slabs gain in DFT. Band edges are those of the unstrained bulk crystals in HSE06, plus any spin–orbit shift from r²SCAN in VASP, lined up by the atoms' potentials in each slab's middle, and followed to the interface along any field there.", "check_against_measurements": {"summary": "The valence offsets were compared with published measurements on 103 pairs, whatever face was measured, and the conduction offsets on 40, many of them derived from measured gaps. They were 0.91 and 0.93 eV off (root mean square). Half of the valence offsets were within 0.38 eV, but 19 missed by over 1 eV, and the worst by 3.9 eV. Sorted afterwards, those with a face that is said to be made neutral by a partly filled plane, or with a warning of a field, did no better than predicting no change, and those with a gap of over 6 eV were about 1.2 eV off. The work and the dipole are unchecked. About a fifth of the library was added after this comparison: most of its magnets, ordered alloys and semimetals, every crystal of over 24 atoms, and those with Pr, Nd or a noble gas.", "properties": {"valence offset": {"bar": "missed, with a mean error in a change of 0.92 eV, against a bar of 0.35 and 1.76 for predicting no change", "least_change_taken_as_resolved": "0.95 eV"}, "conduction offset": {"bar": "missed, with a mean error in a change of 0.70 eV, against a bar of 0.35 and 1.42 for predicting no change", "least_change_taken_as_resolved": "0.95 eV"}}}, "known_limit": "Our DFT code often warns that a k-mesh, which is shifted off Γ, lacks the crystal's symmetry. For 107 bulk crystals with that warning, the HSE06 gaps were within 0.1 eV of VASP's. Its effect on the slabs is untested.", "warnings": ["Only those faces of BaB₂O₄ that have small cells were tried, so it may have one of lower energy.", "Nothing tests how far the two crystals would react in time, or whether this interface could be grown. Other faces, endings or oxygen contents can give very different values."], "substrate": {"formula": "BaB2O4", "space_group": "R3c", "lattice_lengths_A": [12.534, 12.534, 12.445], "face": "(11-20)", "cells_in_the_ending": 1, "outer_planes_before_relaxing": "O₂, Ba₂O at 0.5 Å, BaO at 0.9 Å, B₂O₂ at 1.3 Å", "on_the_relaxed_bare_face": "each element's outermost atom lies at a depth of 0.0 Å for O, 0.4 Å for Ba and 1.2 Å for B", "hse06_gap_eV": 6.72, "r2scan_rvv10_gap_without_spin_orbit_coupling_eV": 5.47, "spin_orbit_coupling_included": true, "bare_ionisation_energy_eV": 6.59, "bare_electron_affinity_eV": -0.13}, "film": {"formula": "MgO", "space_group": "Fm-3m", "lattice_lengths_A": [4.185, 4.185, 4.185], "face": "(100)", "cells_in_the_ending": 1, "outer_planes_before_relaxing": "MgO, MgO at 2.1 Å", "on_the_relaxed_bare_face": "each element's outermost atom lies at a depth of 0.0 Å for O and 0.0 Å for Mg", "note": "The lattice lengths are the unstrained crystal's, and the bare levels the strained film's.", "hse06_gap_eV": 6.69, "r2scan_rvv10_gap_without_spin_orbit_coupling_eV": 5.78, "spin_orbit_coupling_included": false, "bare_ionisation_energy_eV": 6.35, "bare_electron_affinity_eV": -0.35}, "fit": "10 cells of MgO(100) on 1 of BaB₂O₄(11-20), with [010] along [1-10-1], in 90.1 Å² and 306 atoms; the film is strained by +3.2% and −0.4% in the plane and −0.5% along its normal", "values": {"valence_offset_eV": 1.07, "conduction_offset_eV": 1.03, "work_of_separation_J_per_m2": 0.68, "shortest_distance_across_A": 1.97, "interface_dipole_eV": 0.82, "alignment": "staggered (type II), with the lower conduction edge in BaB₂O₄ and the higher valence edge in MgO"}, "standard_errors": {}, "definitions": {"valence_offset_eV": "The film's valence edge less the substrate's.", "conduction_offset_eV": "The film's conduction edge less the substrate's.", "work_of_separation_J_per_m2": "The energy to part the interface into two relaxed slabs, with the film still strained.", "shortest_distance_across_A": "The shortest distance between an atom of the substrate and one of the film.", "interface_dipole_eV": "How far joining raises the film's levels against the substrate's, from where a common vacuum level puts them."}, "search": ["the learned potential PET-MAD, with D3's dispersion, relaxed 32 placings, and has a work of separation of 0.87 J/m² for this one", "BaB₂O₄ ends, before relaxing and in one cell of its face, in O₂, Ba₂O at 0.5 Å, BaO at 0.9 Å, B₂O₂ at 1.3 Å", "MgO ends, before relaxing and in one cell of its face, in MgO, MgO at 2.1 Å"], "other_endings": [], "bonding": "shortest distance across 1.97 Å (Mg–O, the film's atom first); contacts within 1.17 times their covalent radii and 0.7 Å of both atoms' shortest: Mg–O 2.2 per nm² at 1.97–2.00 Å, O–Ba 4.4 per nm² at 2.71–3.27 Å, Mg–Ba 4.4 per nm² at 2.84–3.44 Å", "structure": {"cell_A": [[8.341, 0.0, 0.0], [-2.151, 10.797, 0.0], [0.0, 0.0, 50.4]], "symbols": "O O Ba Ba O O Ba B B O O B O O B O B O O B O O B O O B O B O O B O O B B Ba O O Ba Ba O O O O Ba Ba O O Ba B B O O B O O B O B O O B O O B O O B O B O O B O O B B Ba O O Ba Ba O O O O Ba Ba O O Ba B B O O B O O B O B O O B O O B O O B O B O O B O O B B Ba O O Ba Ba O O Mg O Mg O Mg O Mg O Mg O Mg O Mg O Mg O Mg O Mg O Mg O Mg O Mg O Mg O Mg O Mg O Mg O Mg O Mg O Mg O Mg O Mg O Mg O Mg O Mg O Mg O Mg O Mg O Mg O Mg O Mg O Mg O Mg O Mg O Mg O Mg O Mg O Mg O Mg O Mg O Mg O Mg O Mg O Mg O Mg O Mg O Mg O Mg O Mg O Mg O Mg O Mg O Mg O Mg O Mg O Mg O Mg O Mg O Mg O Mg O Mg O Mg O Mg O Mg O Mg O Mg O Mg O Mg O Mg O Mg O Mg O Mg O Mg O Mg O Mg O Mg O Mg O Mg O Mg O Mg O Mg O Mg O Mg O Mg O Mg O Mg O Mg O Mg O Mg O Mg O", "substrate_atoms": 126, "positions_from_the_learned_potential_A": [[5.58, 8.43, 7.01], [-0.62, 10.65, 7.4], [-0.64, 7.1, 7.45], [6.51, 3.11, 7.75], [5.52, 5.43, 7.72], [4.08, 2.24, 8.08], [1.86, 10.38, 8.06], [5.4, 8.79, 8.24], [1.13, 0.35, 8.53], [2.05, 3.55, 8.26], [3.41, 6.45, 8.33], [4.64, 5.87, 8.6], [0.0, 1.17, 8.77], [0.05, 4.83, 8.56], [3.18, 2.92, 8.78], [4.32, 9.53, 8.76], [1.16, 4.28, 9.04], [1.54, 7.83, 8.97], [6.33, 8.36, 9.25], [2.64, 7.14, 9.26], [1.93, 0.09, 9.7], [4.95, 5.73, 9.99], [-0.31, 1.73, 10.02], [3.33, 3.0, 10.18], [6.96, 2.5, 10.19], [4.14, 9.82, 10.12], [1.42, 4.38, 10.43], [6.25, 8.66, 10.61], [3.01, 10.38, 10.53], [3.11, 7.09, 10.61], [1.72, 0.65, 10.96], [0.56, 1.45, 11.07], [5.17, 9.48, 11.0], [4.25, 6.38, 11.02], [2.45, 3.67, 11.06], [-1.05, 5.35, 11.41], [-1.25, 8.18, 11.51], [2.49, 0.45, 12.0], [1.28, 8.72, 11.9], [4.97, 1.82, 11.96], [4.71, 6.33, 12.26], [2.63, 3.58, 12.37], [6.8, 3.58, 13.23], [0.54, 6.33, 13.34], [0.79, 1.94, 13.65], [5.42, 8.84, 13.7], [6.51, 0.51, 13.82], [2.94, 8.19, 14.15], [3.07, 5.41, 14.18], [6.62, 3.79, 14.52], [0.09, 6.5, 14.57], [0.98, 9.45, 14.58], [4.53, 1.53, 14.63], [5.76, 0.86, 14.85], [-1.1, 7.15, 14.89], [-1.13, 10.52, 15.01], [2.12, 8.76, 15.02], [5.51, 4.46, 15.06], [0.0, 9.97, 15.43], [2.61, 2.75, 15.45], [7.55, 3.3, 15.46], [3.71, 2.04, 15.66], [0.85, 6.03, 15.68], [6.09, 0.64, 16.19], [6.8, 7.43, 16.21], [2.3, 8.69, 16.41], [5.71, 8.14, 16.42], [5.25, 4.58, 16.44], [0.26, 9.86, 16.81], [7.37, 3.36, 16.84], [4.12, 5.12, 16.86], [4.14, 1.76, 16.98], [0.51, 6.26, 17.02], [-0.72, 6.93, 17.23], [6.23, 4.05, 17.29], [5.34, 1.1, 17.3], [1.37, 9.19, 17.35], [8.31, 0.01, 17.68], [-0.16, 2.79, 17.71], [1.27, 5.91, 18.04], [2.33, 3.44, 18.17], [3.88, 7.33, 18.22], [5.78, 0.93, 18.53], [1.55, 8.98, 18.64], [5.72, 8.98, 19.5], [1.61, 0.93, 19.61], [-0.33, 7.39, 19.8], [6.55, 3.41, 19.9], [5.52, 5.86, 20.0], [3.97, 2.88, 20.33], [4.14, 0.05, 20.32], [5.53, 9.16, 20.8], [1.22, 1.09, 20.87], [2.06, 4.25, 20.71], [3.56, 6.92, 20.8], [4.72, 6.14, 20.99], [0.1, 1.87, 21.26], [-0.1, 5.2, 21.18], [3.11, 3.43, 21.15], [4.46, 9.92, 21.27], [1.07, 4.75, 21.57], [1.63, 8.08, 21.57], [6.34, 8.59, 21.82], [2.74, 7.41, 21.8], [1.91, 0.53, 21.99], [4.9, 5.71, 22.31], [-0.25, 2.19, 22.6], [3.12, 3.19, 22.51], [7.0, 2.91, 22.84], [4.21, 10.15, 22.63], [1.38, 4.75, 22.95], [6.2, 8.89, 23.21], [3.06, 10.72, 22.96], [3.2, 7.2, 23.12], [1.71, 0.93, 23.35], [0.6, 1.73, 23.61], [5.15, 9.74, 23.56], [4.3, 6.38, 23.42], [2.44, 4.0, 23.46], [7.21, 5.55, 23.72], [-1.3, 8.38, 24.12], [2.55, 0.54, 24.3], [1.28, 8.99, 23.93], [4.83, 2.15, 24.11], [4.86, 6.24, 24.58], [2.87, 3.99, 24.67], [0.65, 10.67, 43.37], [2.79, 2.03, 43.39], [2.79, 2.03, 41.29], [0.65, 10.67, 41.27], [2.77, 4.19, 39.21], [2.79, 2.03, 39.2], [2.79, 2.04, 37.13], [4.87, 2.04, 37.13], [0.65, 10.67, 35.05], [2.79, 2.04, 35.05], [2.79, 2.04, 32.96], [0.7, 2.04, 32.96], [0.64, 10.66, 30.87], [2.78, 2.03, 30.91], [2.76, 2.04, 28.83], [0.65, 10.66, 28.8], [2.75, 0.02, 26.6], [2.82, 2.05, 26.81], [4.87, 2.03, 43.37], [4.86, 4.19, 43.39], [4.86, 4.19, 41.29], [4.87, 2.03, 41.27], [4.85, 6.35, 39.21], [4.86, 4.19, 39.2], [4.86, 4.19, 37.13], [6.95, 4.19, 37.13], [4.87, 2.04, 35.05], [4.86, 4.19, 35.05], [4.86, 4.19, 32.96], [2.78, 4.19, 32.96], [4.87, 2.03, 30.9], [4.86, 4.2, 30.91], [4.85, 4.23, 28.82], [4.88, 2.01, 28.91], [4.87, 2.04, 26.99], [4.91, 4.11, 26.77], [4.82, 10.67, 43.37], [6.96, 2.03, 43.39], [6.96, 2.03, 41.29], [4.82, 10.67, 41.27], [6.94, 4.19, 39.21], [6.96, 2.03, 39.2], [6.96, 2.04, 37.13], [0.7, 2.04, 37.13], [4.82, 10.67, 35.05], [6.96, 2.04, 35.05], [6.96, 2.04, 32.96], [4.87, 2.04, 32.96], [4.82, 10.66, 30.87], [6.96, 2.03, 30.92], [6.98, 2.0, 28.83], [4.81, 10.67, 28.81], [4.82, 10.65, 26.69], [6.92, 2.02, 26.71], [0.7, 2.03, 43.37], [0.69, 4.19, 43.39], [0.69, 4.19, 41.29], [0.7, 2.03, 41.27], [0.68, 6.35, 39.21], [0.69, 4.19, 39.2], [0.69, 4.19, 37.13], [2.78, 4.19, 37.13], [0.7, 2.04, 35.05], [0.69, 4.19, 35.05], [0.69, 4.19, 32.96], [6.95, 4.19, 32.96], [0.7, 2.02, 30.88], [0.69, 4.2, 30.91], [0.7, 4.18, 28.8], [0.69, 2.03, 28.82], [0.7, 2.04, 26.64], [0.64, 4.18, 26.72], [2.77, 4.19, 43.37], [2.76, 6.35, 43.39], [2.76, 6.35, 41.29], [2.77, 4.19, 41.27], [2.75, 8.51, 39.21], [2.76, 6.35, 39.2], [2.76, 6.35, 37.13], [4.85, 6.35, 37.13], [2.78, 4.19, 35.05], [2.76, 6.35, 35.05], [2.76, 6.35, 32.96], [0.68, 6.35, 32.96], [2.77, 4.2, 30.88], [2.76, 6.36, 30.9], [2.78, 6.34, 28.79], [2.77, 4.2, 28.83], [2.79, 4.18, 26.6], [2.73, 6.39, 26.76], [4.85, 6.35, 43.37], [4.83, 8.51, 43.39], [4.83, 8.51, 41.29], [4.85, 6.35, 41.27], [4.82, 10.67, 39.21], [4.83, 8.51, 39.2], [4.83, 8.51, 37.13], [-1.42, 8.51, 37.13], [4.85, 6.35, 35.05], [4.83, 8.51, 35.05], [4.83, 8.51, 32.96], [2.75, 8.51, 32.96], [4.85, 6.36, 30.87], [4.84, 8.51, 30.89], [4.88, 8.5, 28.76], [4.86, 6.36, 28.8], [4.82, 6.35, 26.54], [4.82, 8.54, 26.72], [6.95, 4.19, 43.37], [6.93, 6.35, 43.39], [6.93, 6.35, 41.29], [6.94, 4.19, 41.27], [-1.42, 8.51, 39.21], [6.93, 6.35, 39.2], [6.93, 6.35, 37.13], [0.68, 6.35, 37.13], [6.95, 4.19, 35.05], [6.93, 6.35, 35.05], [6.93, 6.35, 32.96], [4.85, 6.35, 32.96], [6.95, 4.2, 30.88], [6.93, 6.36, 30.9], [6.92, 6.39, 28.75], [6.95, 4.19, 28.86], [6.94, 4.15, 26.86], [6.99, 6.3, 26.62], [0.68, 6.35, 43.37], [0.66, 8.51, 43.39], [0.66, 8.51, 41.29], [0.67, 6.35, 41.27], [0.65, 10.67, 39.21], [0.66, 8.51, 39.2], [0.66, 8.51, 37.13], [2.75, 8.51, 37.13], [0.68, 6.35, 35.05], [0.66, 8.51, 35.05], [0.66, 8.51, 32.96], [-1.42, 8.51, 32.96], [0.67, 6.36, 30.87], [0.66, 8.52, 30.9], [0.63, 8.54, 28.74], [0.67, 6.37, 28.82], [0.71, 6.31, 26.8], [0.7, 8.51, 26.58], [2.75, 8.51, 43.37], [2.73, 10.67, 43.39], [2.73, 10.67, 41.29], [2.75, 8.51, 41.27], [4.87, 2.03, 39.21], [2.73, 10.67, 39.2], [2.74, 10.67, 37.13], [4.82, 10.67, 37.13], [2.75, 8.51, 35.05], [2.74, 10.67, 35.05], [2.74, 10.67, 32.96], [0.65, 10.67, 32.96], [2.75, 8.51, 30.87], [2.73, 10.66, 30.91], [2.72, 10.65, 28.81], [2.74, 8.53, 28.83], [2.79, 8.48, 26.82], [2.72, 10.71, 26.66], [-1.42, 8.51, 43.37], [-1.44, 10.67, 43.39], [-1.44, 10.67, 41.29], [-1.42, 8.51, 41.27], [0.7, 2.03, 39.21], [-1.44, 10.67, 39.2], [-1.43, 10.67, 37.13], [0.65, 10.67, 37.13], [-1.42, 8.51, 35.05], [-1.43, 10.67, 35.05], [-1.43, 10.67, 32.96], [4.82, 10.67, 32.96], [-1.42, 8.51, 30.86], [-1.44, 10.67, 30.89], [-1.43, 10.64, 28.74], [-1.41, 8.51, 28.8], [-1.46, 8.53, 26.37], [-1.46, 10.7, 26.69]], "relaxed_positions_A": [[5.58, 8.43, 7.01], [-0.62, 10.65, 7.4], [-0.64, 7.1, 7.45], [6.51, 3.11, 7.75], [5.52, 5.43, 7.72], [4.08, 2.24, 8.08], [1.86, 10.38, 8.06], [5.4, 8.79, 8.24], [1.13, 0.35, 8.53], [2.05, 3.55, 8.26], [3.41, 6.45, 8.33], [4.64, 5.87, 8.6], [0.0, 1.17, 8.77], [0.05, 4.83, 8.56], [3.18, 2.92, 8.78], [4.32, 9.53, 8.76], [1.16, 4.28, 9.04], [1.54, 7.83, 8.97], [6.33, 8.36, 9.25], [2.64, 7.14, 9.26], [1.93, 0.09, 9.7], [4.95, 5.73, 9.99], [-0.31, 1.73, 10.02], [3.33, 3.0, 10.18], [6.96, 2.5, 10.19], [4.14, 9.82, 10.12], [1.42, 4.38, 10.43], [6.25, 8.66, 10.61], [3.01, 10.38, 10.53], [3.11, 7.09, 10.61], [1.72, 0.65, 10.96], [0.56, 1.45, 11.07], [5.17, 9.48, 11.0], [4.25, 6.38, 11.02], [2.45, 3.67, 11.06], [-1.05, 5.35, 11.41], [-1.25, 8.18, 11.51], [2.49, 0.45, 12.0], [1.28, 8.72, 11.9], [4.97, 1.82, 11.96], [4.71, 6.33, 12.26], [2.63, 3.58, 12.37], [6.8, 3.58, 13.23], [0.54, 6.33, 13.34], [0.79, 1.94, 13.65], [5.42, 8.84, 13.7], [6.51, 0.51, 13.82], [2.94, 8.19, 14.15], [3.07, 5.41, 14.18], [6.62, 3.79, 14.52], [0.09, 6.5, 14.57], [0.98, 9.45, 14.58], [4.53, 1.53, 14.63], [5.76, 0.86, 14.85], [-1.1, 7.15, 14.89], [-1.13, 10.52, 15.01], [2.12, 8.76, 15.02], [5.51, 4.46, 15.06], [0.0, 9.97, 15.43], [2.61, 2.75, 15.45], [7.55, 3.3, 15.46], [3.71, 2.04, 15.66], [0.85, 6.03, 15.68], [6.09, 0.64, 16.19], [6.8, 7.43, 16.21], [2.3, 8.69, 16.41], [5.71, 8.14, 16.42], [5.25, 4.58, 16.44], [0.26, 9.86, 16.81], [7.37, 3.36, 16.84], [4.12, 5.12, 16.86], [4.14, 1.76, 16.98], [0.51, 6.26, 17.02], [-0.72, 6.93, 17.23], [6.23, 4.05, 17.29], [5.34, 1.1, 17.3], [1.37, 9.19, 17.35], [8.31, 0.01, 17.68], [-0.16, 2.79, 17.71], [1.27, 5.91, 18.04], [2.33, 3.44, 18.17], [3.88, 7.33, 18.22], [5.78, 0.93, 18.53], [1.55, 8.98, 18.64], [5.72, 8.98, 19.5], [1.61, 0.93, 19.61], [-0.31, 7.39, 19.87], [6.54, 3.43, 19.97], [5.49, 5.88, 19.98], [3.98, 2.86, 20.32], [4.16, 0.05, 20.4], [5.54, 9.17, 20.8], [1.19, 1.1, 20.86], [2.06, 4.22, 20.73], [3.56, 6.95, 20.82], [4.73, 6.18, 21.01], [0.07, 1.86, 21.24], [-0.06, 5.2, 21.21], [3.14, 3.42, 21.17], [4.51, 9.96, 21.29], [1.1, 4.73, 21.61], [1.65, 8.12, 21.62], [6.37, 8.58, 21.79], [2.76, 7.43, 21.85], [1.89, 0.53, 21.96], [4.98, 5.79, 22.33], [-0.29, 2.18, 22.58], [3.2, 3.21, 22.53], [6.96, 2.89, 22.82], [4.27, 10.15, 22.67], [1.4, 4.72, 22.98], [6.27, 8.85, 23.19], [3.13, 10.73, 23.01], [3.21, 7.19, 23.16], [1.7, 0.93, 23.32], [0.58, 1.73, 23.57], [5.23, 9.7, 23.56], [4.33, 6.39, 23.45], [2.47, 3.96, 23.49], [7.26, 5.55, 23.86], [-1.22, 8.3, 24.05], [2.57, 0.56, 24.24], [1.33, 9.01, 24.08], [4.84, 2.13, 24.27], [4.86, 6.21, 24.61], [2.86, 3.92, 24.71], [0.67, 10.6, 43.48], [2.81, 1.97, 43.5], [2.81, 1.97, 41.41], [0.67, 10.6, 41.39], [2.8, 4.13, 39.33], [2.81, 1.97, 39.31], [2.81, 1.97, 37.24], [4.9, 1.97, 37.24], [0.67, 10.61, 35.16], [2.81, 1.97, 35.16], [2.81, 1.97, 33.08], [0.73, 1.97, 33.08], [0.67, 10.6, 30.99], [2.8, 1.97, 31.0], [2.78, 1.99, 28.94], [0.68, 10.6, 28.89], [2.78, -0.06, 26.8], [2.85, 1.98, 26.9], [4.9, 1.97, 43.48], [4.88, 4.13, 43.5], [4.88, 4.13, 41.41], [4.9, 1.97, 41.39], [4.87, 6.29, 39.33], [4.88, 4.13, 39.31], [4.88, 4.13, 37.24], [6.97, 4.13, 37.24], [4.9, 1.97, 35.16], [4.88, 4.13, 35.16], [4.88, 4.13, 33.08], [2.8, 4.13, 33.08], [4.9, 1.97, 31.02], [4.88, 4.14, 31.0], [4.87, 4.17, 28.91], [4.91, 1.95, 29.01], [4.89, 1.97, 27.11], [4.94, 4.03, 26.82], [4.84, 10.6, 43.48], [6.98, 1.97, 43.5], [6.98, 1.97, 41.41], [4.84, 10.6, 41.39], [6.97, 4.13, 39.33], [6.98, 1.97, 39.31], [6.98, 1.97, 37.24], [0.73, 1.97, 37.24], [4.84, 10.61, 35.16], [6.98, 1.97, 35.16], [6.98, 1.97, 33.08], [4.9, 1.97, 33.08], [4.85, 10.59, 30.99], [6.99, 1.96, 31.01], [7.01, 1.94, 28.95], [4.83, 10.61, 28.9], [4.85, 10.59, 26.8], [6.93, 1.96, 26.78], [0.73, 1.97, 43.48], [0.71, 4.13, 43.5], [0.71, 4.13, 41.41], [0.72, 1.97, 41.39], [0.7, 6.29, 39.33], [0.71, 4.13, 39.31], [0.71, 4.13, 37.24], [2.8, 4.13, 37.24], [0.73, 1.97, 35.16], [0.71, 4.13, 35.16], [0.71, 4.13, 33.08], [6.97, 4.13, 33.08], [0.72, 1.96, 31.0], [0.72, 4.13, 31.0], [0.73, 4.12, 28.91], [0.72, 1.97, 28.91], [0.73, 1.97, 26.77], [0.66, 4.12, 26.81], [2.8, 4.13, 43.48], [2.78, 6.29, 43.5], [2.78, 6.29, 41.41], [2.8, 4.13, 41.39], [2.77, 8.45, 39.33], [2.78, 6.29, 39.31], [2.79, 6.29, 37.24], [4.87, 6.29, 37.24], [2.8, 4.13, 35.16], [2.79, 6.29, 35.16], [2.79, 6.29, 33.08], [0.7, 6.29, 33.08], [2.8, 4.14, 31.0], [2.79, 6.29, 30.99], [2.81, 6.26, 28.9], [2.8, 4.14, 28.91], [2.8, 4.12, 26.67], [2.75, 6.31, 26.84], [4.87, 6.29, 43.48], [4.86, 8.45, 43.5], [4.86, 8.45, 41.41], [4.87, 6.29, 41.39], [4.84, 10.61, 39.33], [4.86, 8.45, 39.31], [4.86, 8.45, 37.24], [-1.4, 8.45, 37.24], [4.87, 6.29, 35.16], [4.86, 8.45, 35.16], [4.86, 8.45, 33.08], [2.77, 8.45, 33.08], [4.88, 6.3, 30.99], [4.86, 8.44, 30.98], [4.89, 8.43, 28.87], [4.89, 6.29, 28.87], [4.83, 6.29, 26.61], [4.85, 8.48, 26.8], [6.97, 4.13, 43.48], [6.96, 6.29, 43.5], [6.95, 6.29, 41.41], [6.97, 4.13, 41.39], [-1.4, 8.45, 39.33], [6.95, 6.29, 39.31], [6.96, 6.29, 37.24], [0.7, 6.29, 37.24], [6.97, 4.13, 35.16], [6.96, 6.29, 35.16], [6.96, 6.29, 33.08], [4.87, 6.29, 33.08], [6.97, 4.14, 31.0], [6.96, 6.3, 30.99], [6.94, 6.32, 28.87], [6.97, 4.13, 28.94], [6.97, 4.08, 26.95], [7.02, 6.23, 26.67], [0.7, 6.29, 43.48], [0.69, 8.45, 43.5], [0.69, 8.45, 41.41], [0.7, 6.29, 41.39], [0.67, 10.61, 39.33], [0.69, 8.45, 39.31], [0.69, 8.45, 37.24], [2.77, 8.45, 37.24], [0.7, 6.29, 35.16], [0.69, 8.45, 35.16], [0.69, 8.45, 33.08], [-1.4, 8.45, 33.08], [0.7, 6.3, 30.99], [0.68, 8.45, 30.99], [0.67, 8.46, 28.88], [0.69, 6.3, 28.91], [0.74, 6.25, 26.9], [0.73, 8.45, 26.66], [2.77, 8.45, 43.48], [2.76, 10.6, 43.5], [2.76, 10.61, 41.41], [2.77, 8.45, 41.39], [4.9, 1.97, 39.33], [2.76, 10.61, 39.31], [2.76, 10.61, 37.24], [4.84, 10.61, 37.24], [2.77, 8.45, 35.16], [2.76, 10.61, 35.16], [2.76, 10.61, 33.08], [0.67, 10.61, 33.08], [2.77, 8.44, 30.99], [2.76, 10.59, 31.01], [2.75, 10.58, 28.93], [2.76, 8.46, 28.92], [2.83, 8.41, 26.93], [2.74, 10.64, 26.72], [-1.4, 8.45, 43.48], [-1.41, 10.6, 43.5], [-1.41, 10.61, 41.41], [-1.4, 8.45, 41.39], [0.73, 1.97, 39.33], [-1.41, 10.61, 39.31], [-1.41, 10.61, 37.24], [0.67, 10.61, 37.24], [-1.4, 8.45, 35.16], [-1.41, 10.61, 35.16], [-1.41, 10.61, 33.08], [4.84, 10.61, 33.08], [-1.39, 8.44, 30.98], [-1.41, 10.6, 30.98], [-1.41, 10.59, 28.87], [-1.38, 8.44, 28.85], [-1.43, 8.47, 26.58], [-1.42, 10.63, 26.79]], "largest_force_eV_per_A": 0.219}, "run_times": ["structure search with the learned potential PET-MAD and D3 (306 atoms): 950 s on 16 vCPUs (AMD EPYC).", "r²SCAN+rVV10 potentials and edges of a bulk crystal in our DFT code, 2 runs (2 to 42 atoms): 6 to 18 s each on 16 vCPUs (AMD EPYC, Intel Xeon).", "HSE06 band edges of a bulk crystal in our DFT code (42 atoms): 25 s on 60 vCPUs (AMD EPYC).", "HSE06 band edges of a bulk crystal in our DFT code (2 atoms): 4 s on 16 vCPUs (AMD EPYC).", "r²SCAN+rVV10 relaxation of a slab in our DFT code, 3 runs (126 to 306 atoms): 148 to 3,024 s each on 16 vCPUs (Intel Xeon).", "r²SCAN+rVV10 single point of a slab in our DFT code, 3 runs (126 to 306 atoms): 93 to 480 s each on 16 vCPUs (Intel Xeon)."]}